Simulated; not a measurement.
{"formula": "ZnWN2", "space_group": "P6_3mc", "property": "phonon spectrum", "method": {"name": "harmonic phonons by finite displacements in r²SCAN", "program": "The DFT code for the forces and phonopy 4.13 for the interpolation, with our own scripts for the force constants and sums", "known_error": "In our tests on crystals that r²SCAN makes metals without moments, the entropy at 298 K was typically 2% from the measured one and at worst 13% too low (13 crystals), the highest optical frequency at Γ, without any longitudinal shift, typically 4% and at worst 14% (14), and the zone's boundary wasn't tested."}, "notes": ["The force constants are from frozen waves at 8 distinct wavevectors, on a superlattice that is at least 11 Å across.", "The electrons are smeared by 0.15 eV, which weakens any anomaly that comes from the Fermi surface.", "The sums over the modes are given whether or not the crystal survives to each temperature, and leave out anharmonicity, thermal expansion and the electrons' part.", "The k-points can move a metal's low modes far: in our tests a denser mesh raised one by half in one metal, and made a large imaginary one real in another.", "An instability that the Fermi surface causes between the calculated wavevectors could be missed, as could a weak one to a uniform strain.", "The Debye temperature is that of a Debye spectrum with the same mean frequency, and can lie far from the usual one, which rests on the sound waves.", "The dispersion's lines are in the reciprocal axes of the conventional cell, and run from Γ up to the wave that doubles the primitive cell. A point with * is interpolated, which is least sure for the lowest branches, and can make a real mode imaginary.", "The values leave out spin–orbit coupling."], "caution": "Some of these results are doubtful; see the notes after them.", "values": {"has_imaginary_modes": false, "highest_frequency_cm-1": 873, "optical_frequencies_at_gamma_cm-1": [50, 50, 77, 77, 78, 78, 173, 295, 330, 503, 503, 513, 513, 543, 543, 548, 548, 643, 679, 859, 873], "frequencies_at_zone_boundary_cm-1": {"A": [35, 35, 35, 35, 78, 78, 78, 78, 110, 110, 325, 325, 508, 508, 508, 508, 546, 546, 546, 546, 675, 675, 870, 870], "M": [102, 103, 172, 173, 187, 191, 194, 210, 240, 253, 284, 289, 516, 536, 536, 537, 538, 556, 590, 598, 622, 630, 811, 812], "L": [102, 102, 175, 175, 193, 193, 193, 193, 251, 251, 285, 285, 522, 522, 536, 536, 550, 550, 594, 594, 626, 626, 812, 812]}, "dispersion_cm-1": {"(ζ, 0, 0)": {"ζ = 0": [0, 0, 0, 50, 50, 77, 77, 78, 78, 173, 295, 330, 503, 503, 513, 513, 543, 543, 548, 548, 643, 679, 859, 873], "ζ = 1/8*": [50, 59, 71, 90, 95, 96, 96, 120, 123, 175, 288, 324, 509, 513, 520, 522, 541, 548, 559, 560, 629, 653, 852, 860], "ζ = 1/4": [85, 87, 108, 131, 137, 144, 144, 190, 195, 202, 277, 308, 520, 527, 532, 538, 539, 548, 578, 586, 607, 617, 834, 835], "ζ = 3/8*": [98, 99, 158, 159, 172, 177, 181, 208, 229, 250, 278, 291, 520, 531, 534, 539, 544, 552, 580, 593, 614, 627, 816, 819], "ζ = 1/2": [102, 103, 172, 173, 187, 191, 194, 210, 240, 253, 284, 289, 516, 536, 536, 537, 538, 556, 590, 598, 622, 630, 811, 812]}, "(ζ, ζ, 0)": {"ζ = 0": [0, 0, 0, 50, 50, 77, 77, 78, 78, 173, 295, 330, 503, 503, 513, 513, 543, 543, 548, 548, 643, 679, 859, 873], "ζ = 1/6*": [98, 99, 125, 137, 150, 162, 167, 196, 207, 216, 275, 301, 522, 531, 539, 539, 547, 550, 575, 587, 604, 611, 826, 828], "ζ = 1/4": [124, 125, 159, 164, 179, 210, 214, 218, 235, 252, 276, 277, 515, 529, 547, 547, 559, 560, 583, 590, 612, 614, 804, 806], "ζ = 1/3*": [140, 140, 161, 161, 204, 204, 230, 230, 256, 256, 269, 269, 515, 515, 557, 557, 571, 571, 572, 589, 608, 622, 796, 796], "ζ = 1/2": [102, 103, 172, 173, 187, 191, 194, 210, 240, 253, 284, 289, 516, 536, 536, 537, 538, 556, 590, 598, 622, 630, 811, 812]}, "(0, 0, ζ)": {"ζ = 0": [0, 0, 0, 50, 50, 77, 77, 78, 78, 173, 295, 330, 503, 503, 513, 513, 543, 543, 548, 548, 643, 679, 859, 873], "ζ = 1/8*": [9, 9, 30, 49, 49, 77, 77, 78, 78, 167, 299, 331, 504, 504, 513, 513, 543, 543, 548, 548, 646, 679, 860, 873], "ζ = 1/4*": [19, 19, 46, 46, 59, 77, 77, 78, 78, 152, 308, 331, 505, 505, 512, 512, 544, 544, 548, 548, 655, 680, 863, 873], "ζ = 3/8*": [27, 27, 41, 41, 77, 77, 78, 78, 86, 133, 317, 329, 506, 506, 510, 510, 545, 545, 547, 547, 666, 679, 866, 872], "ζ = 1/2": [35, 35, 35, 35, 78, 78, 78, 78, 110, 110, 325, 325, 508, 508, 508, 508, 546, 546, 546, 546, 675, 675, 870, 870]}}, "density_of_states": {"bin_width_cm-1": 50, "percent_of_modes": [0, 5, 11, 15, 9, 9, 1, 0, 0, 0, 20, 13, 8, 0, 0, 1, 7, 1]}, "mean_frequency_cm-1": 395, "mean_frequency_by_element_cm-1": {"Zn": 180, "W": 217, "N": 591}, "debye_temperature_of_the_mean_frequency_K": 757, "widest_gap_cm-1": 172, "branch_groups": [{"branches": 10, "range_cm-1": [0, 256], "kinetic_energy_percent": {"W": 49, "Zn": 47}}, {"branches": 2, "range_cm-1": [268, 331], "kinetic_energy_percent": {"Zn": 60, "W": 38}}, {"branches": 10, "range_cm-1": [503, 680], "kinetic_energy_percent": {"N": 97}}, {"branches": 2, "range_cm-1": [796, 873], "kinetic_energy_percent": {"N": 96}}], "zero_point_energy_meV_per_atom": 73.4, "vibrational_free_energy_meV_per_atom": {"50 K": 73, "100 K": 72, "200 K": 63, "298 K": 48, "600 K": -34, "1000 K": -197}, "vibrational_entropy_J_per_K_mol_atoms": {"50 K": 1.1, "100 K": 4.6, "200 K": 11.9, "298 K": 18.3, "600 K": 32.8, "1000 K": 44.8}, "isochoric_heat_capacity_J_per_K_mol_atoms": {"50 K": 2.8, "100 K": 7.5, "200 K": 14.0, "298 K": 18.1, "600 K": 22.7, "1000 K": 24.1}, "isochoric_specific_heat_at_298_K_J_per_g_K": 0.261, "mean_on_site_force_constant_N_per_m": {"Zn": 165, "W": 621, "N": 301}, "rms_displacement_along_one_axis_at_298_K_Å": {"Zn": 0.081, "W": 0.04, "N": 0.058}, "rms_displacement_along_one_axis_at_0_K_Å": {"Zn": 0.042, "W": 0.023, "N": 0.047}, "rms_displacement_by_axis_at_298_K_Å": {"Zn": {"c": 0.05, "perpendicular to c": 0.093}, "W": {"c": 0.041, "perpendicular to c": 0.04}, "N": {"c": 0.055, "perpendicular to c": 0.059}}}, "structure": {"cell": {"a": 2.917, "c": 11.454}, "sites": [["Zn", "2b", "1/3", "2/3", 0], ["W", "2b", "1/3", "2/3", 0.23], ["N", "2b", "1/3", "2/3", 0.6132], ["N", "2b", "1/3", "2/3", 0.8362]], "relaxed_in": "r²SCAN", "starting_structure": "a guess, made by putting other elements into another crystal's structure, and relaxing or resizing it with learned potentials"}, "ground_state": {"method": "r²SCAN", "program": "dft", "energy_above_hull_meV_per_atom": 12, "magnetic_order": "none"}, "notes_on_the_results": {"notes": ["The zone's boundary is listed only where a wave doubles the cell. The softest mode there has 63% of its kinetic energy on W and 27% on Zn, and moves the atoms mostly perpendicular to c.", "It's calculated as a metal, without LO–TO splitting, so if the real crystal has a gap, the top of each band of modes may be too low.", "The remaining notes are on the crystal's structure and ground state.", "The ground state's bands, in r²SCAN, touch or overlap only slightly, and that functional can close a real gap."]}, "run_times": {"this_property": ["r²SCAN single point (8 atoms, 2,400 k-points): 25 s on 4 vCPUs (AMD EPYC).", "r²SCAN single point, 56 runs: from 31 s (8 atoms, 2,400 k-points) to 3.8 min (32 atoms, 600 k-points) on 16 vCPUs, summing to 1.8 h.", "phonopy, phonon spectrum and thermal properties from given force constants (8 atoms): 1 s on 4 vCPUs (AMD EPYC).", "phonopy, phonon density of states from given force constants (8 atoms): 1 s on 4 vCPUs (AMD EPYC).", "phonopy, phonon dispersion from given force constants (8 atoms): 1 s on 4 vCPUs (AMD EPYC).", "Together these used 29 vCPU-hours."]}}